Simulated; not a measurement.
{"formula": "BaPt4B", "space_group": "Pnma", "property": "orbital make-up of the electronic states", "method": {"name": "r²SCAN, with Löwdin's projections of the states", "program": "our DFT code", "known_error": "In our tests on 61 crystals, our DFT code and VASP agreed within 0.05 eV on a centre and 1 point on a share nine times in ten, but another choice of orbitals often changes a share by 10 to 60% of itself, and typically moves a centre by 0.1 eV, or by 0.3 for an early metal's d and 0.7 for a metal's p."}, "notes": ["Our DFT code projects the states on free atoms' orbitals, made orthogonal by Löwdin's method, and our own script averages over energy, so counts and shares are approximate.", "A shell's centre is the mean energy of the middle 80% of its filled states, over all its element's atoms, and its marks are the means around their 10% and 90% points. Its count includes its share of the bonds, so a formally empty shell has one too.", "Energies are from the Fermi level, and states are counted down to −12 eV, or −17 for Ba 5p and B 2p. A shell may have gaps between its marks, so its centre is a mean and needn't be a level. Weight in a distant band can pull a mark far out, and the centre too.", "Densities of states are of both spins, and are converged to about 5%, except beside narrow peaks and in dips. Those at the Fermi level are averaged over about 0.1 eV, so beside a steep edge they take in its tail.", "The rest of the states lies in shells that aren't named, such as most elements' outer s, or in no orbital, as between the atoms. Most metals' empty p shells aren't projected on, so their neighbours' counts and shares take in part of that weight.", "The empty d shell of Ba is projected on for the shares, and not for the counts.", "The d shell of Ba is wide enough to take in part of the neighbours' states, so its weight at the Fermi level can be too high.", "These states are calculated without spin–orbit coupling, which would split Ba 5p and Pt 5d."], "structure": {"cell": {"a": 6.125, "b": 5.673, "c": 12.094}, "sites": [["Ba", "4c", 0.1869, 0.25, 0.1667], ["Pt", "4c", 0.1012, 0.25, 0.7353], ["Pt", "4c", 0.4298, 0.25, 0.5619], ["Pt", "8d", 0.1729, 0.5074, 0.4172], ["B", "4c", 0.0933, 0.25, 0.55]], "relaxed_in": "r²SCAN", "starting_structure": "a guess, made by putting other elements into another crystal's structure, and relaxing or resizing it with learned potentials"}, "values": {"filled_shells": {"Ba 5p": {"electrons_per_atom": 6.0, "centre_eV": -12.98, "lower_mark_eV": -13.4, "upper_mark_eV": -11.1}, "Pt 5d": {"electrons_per_atom": 9.0, "centre_eV": -3.2, "lower_mark_eV": -5.7, "upper_mark_eV": -1.1}, "B 2p": {"electrons_per_atom": 2.5, "centre_eV": -5.23, "lower_mark_eV": -7.4, "upper_mark_eV": -1.5}}, "states_at_the_fermi_level_per_eV_per_atom": 0.24, "mean_states_per_eV_per_atom_in_ranges_from_the_fermi_level": {"−1.5 to 0 eV": 0.77, "−0.3 to 0 eV": 0.37, "0 to 0.3 eV": 0.27, "0 to 1.5 eV": 0.33}, "shares_at_the_fermi_level_percent": {"Pt 5d": 57, "B 2p": 12, "Ba 5d": 8, "the rest": 23}, "states_at_the_fermi_level_per_eV_per_atom_of_its_element": {"Ba 5d": 0.12, "Pt 5d": 0.21, "B 2p": 0.18}}, "ground_state": {"method": "r²SCAN", "program": "our DFT code", "energy_above_hull_meV_per_atom": 0, "magnetic_order": "none"}, "notes_on_the_results": {"notes": ["Within 1.5 eV of the Fermi level the density of states, per eV and atom and averaged over about 0.1 eV, is highest (1.25) at −1.45 eV. Within 1.5 eV of the Fermi level it is lowest (0.23) at +0.60 eV."]}, "run_times": {"this_property": ["Our DFT code, r²SCAN single point with density of states, 2 runs (24 atoms, 108 k-points, 792-point k-mesh for the density of states): 3.2 to 3.3 min each on 16 vCPUs (Intel Xeon).", "Of these, the runs added for the analysis of the shells (methods run: r²SCAN) used 53 vCPU-minutes.", "Of these, the runs added for the analysis of the Fermi level (methods run: r²SCAN) used 51 vCPU-minutes.", "A calculation may also rest on runs that weren't added for it."]}}